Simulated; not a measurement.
{"reaction": "MoCp2Cl2 + HI → MoCpCl2I + CpH", "what": "Protolysis in the gas: the I of HI takes the place of Cp on Mo, and that leaves with its H.", "abbreviations": {"CpH": "cyclopentadiene, C5H6", "Cp": "cyclopentadienyl, C5H5"}, "about": "One reaction of two uncharged molecules in the gas. The first is a precursor for atomic layer or chemical vapour deposition, a fragment of one or the product of its earlier exchanges, and the other a co-reactant, etchant, by-product or radical that it may meet. Such reactions run where doses overlap, and are only analogues of those on a surface. The reaction was listed by rule, so the same pair may react faster in another way, and its molecules may never have been made. Each is taken as a monomer, though some, such as BH3 and many of Al's, dimerise. Formulas show which atoms are joined, and no multiple bonds.", "method": {"program": "PySCF 2.15.1, in Gaussian basis sets with density fitting. Elements beyond Kr have scalar-relativistic core potentials, and lighter ones no relativity.", "search": "The learned potential OrbMol-v2 searched each molecule's shapes, conformers and spins. It sought the path from random guesses with the bonds half made, and by drawing the free molecules together, and followed each saddle down on both sides. Isomers of one complex are taken to interconvert freely.", "structures": "The lowest few forms of each molecule and the lowest path's saddles were relaxed in ωB97X-D3(BJ), in def2-TZVP with def2-SVP on C and H. So were that path's intermediates, and the reactants' complex and the deepest one where the potential binds them by over 34 kJ/mol, in one whole spin. That functional also gave the harmonic vibrations (by finite differences), the dipoles, the Mayer bond orders and the Hirshfeld charges, whose free atoms are spherical, spin-restricted Hartree–Fock ones.", "energies": "Single points on those structures in def2-TZVPD, with no counterpoise correction. ωB97M-V is the main method, and each molecule has the spin that is lowest in it. Open shells are unrestricted, and so is a singlet saddle, pair's complex or molecule with a partly filled d shell, where ωB97X-D3(BJ) finds that lower. Those states were tested for stability only in that functional, from which the others start. The d⁰ molecules of Cr, Ru and Os were tested too, unless a doubt says otherwise, but are taken as open shells only where all four functionals prefer that by 8 kJ/mol or more, since exact exchange favours it. Other singlet molecules are restricted and untested. r²SCAN has no exact exchange, and usually puts barriers too low. Spin–orbit coupling is left out, but for the levels of free O, OH and halogen atoms, which are from separate first-order PBE0 runs in our DFT code.", "thermal_terms": "Ideal gases at 1 bar, of rigid rotors with unscaled harmonic vibrations, each in one conformer. The entropy of modes under about 100 cm⁻¹ is damped by Grimme's formula. All the methods share these terms.", "rates": "Transition-state theory from the free reactants over each saddle, with Eckart's tunnelling. That is in series with their meeting, as hard spheres 5 Å across, and with the products' parting, by detailed balance with such a meeting (or for a single product, with its falling apart at kT/h). They're forward rates, in the limit of high pressure, with any complex in a steady state. An error of 10 kJ/mol changes one eightfold at 300 °C. The shared entropies' error can be tenfold too, and isn't in the spread."}, "known_errors": ["Against measurements on small molecules, ωB97M-V missed three of our five marks. Its reaction enthalpies are off by 7 kJ/mol on average (8%) in 27 cases with no transition metal, which passed, and by 20 (24%) in 14 with one, which missed. Its 16 rates of abstraction are off threefold on average, which passed. Its 12 other rates are off twentyfold, and their changes between like cases by 106%, which missed. The worst are its only two of transition metals: Ti(NMe2)4 with NH3 is ten million times too slow, for no known reason, and Fe(CO)4 with H2, which changes spin, 20,000 times too fast. Its 20 activation energies are off by 7 kJ/mol (42%), which missed. In that order CCSD(T), which lacks that Ti case, is off by 6%, 16%, elevenfold, eightfold and 21%. Four more cases have no calculated rate. Nearly all the rates are of silanes and germanes, and none is of Mo, W, Ru, Rh or Ir, nor of an exchange between centres, a silylation, an addition to an oxo or a transfer of O.", "In 47 random cases with a rate, most of them small, a separate search from other random starts gave one over ten times higher in 1 (2%), by 300,000 times, and over ten times lower in 2.", "DFT refines only the potential's lowest saddle for a stage, unless that fails. "], "molecules": {"MoCp2Cl2": {"spin": "singlet", "reacting_bonds": ["Mo–C 2.22 Å, order 0.61; summed over that group's 5 donor atoms, 2.61"], "charges_e": ["Mo +0.50"], "dipole_D": 7.45, "symmetry_number": 1}, "HI": {"spin": "singlet", "reacting_bonds": ["H–I 1.61 Å, order 0.99"], "dipole_D": 0.51, "symmetry_number": 1}, "MoCpCl2I": {"spin": "triplet", "other_spins_over_it_kJ_mol": {"singlet, as one determinant that mixes spins (⟨S²⟩ is 0.99 in ωB97M-V), so the pure spin's gap can be twice this": {"ωB97M-V": 31.2, "PW6B95-D3(BJ)": 26.4, "PBE0-D3(BJ)": 29.7, "r²SCAN-D4": 32.8}}, "reacting_bonds": ["Mo–I 2.63 Å, order 1.15"], "charges_e": ["Mo +0.51"], "dipole_D": 6.27, "symmetry_number": 1}, "CpH": {"spin": "singlet", "reacting_bonds": ["H–C 1.11 Å, order 0.92"], "dipole_D": 0.49, "symmetry_number": 2}}, "reaction_enthalpy_at_298_K_kJ_mol": {"ωB97M-V": 40.9, "PW6B95-D3(BJ)": 43.0, "PBE0-D3(BJ)": 24.5, "r²SCAN-D4": 13.4, "range": "29.6 kJ/mol, 97% of their mean size", "signs": "agree"}, "of_which_zero_point_kJ_mol": 3.6, "reaction_entropy_at_298_K_J_mol_K": 55.8, "ωB97M-V_reaction_free_energy_at_1_bar_kJ_mol": {"100 °C": 20.4, "200 °C": 15.4, "300 °C": 10.7, "400 °C": 6.1}, "paths": [{"whole_spin": "singlet", "tries": 280, "path": "The lowest that one search found. A lower one may exist.", "another_search": "Those tries were in two searches, and the other's path is 0.3 powers of ten slower at 300 °C in ωB97M-V.", "stages": [{"saddle_between": "the reactants' complex and an intermediate that of the reacting bonds has only the old Mo–C and the new H–C, by descents in DFT", "imaginary_mode_cm-1": "204i", "enthalpy_over_the_free_reactants_at_298_K_kJ_mol": {"ωB97M-V": 105.3, "PW6B95-D3(BJ)": 89.4, "PBE0-D3(BJ)": 76.5, "r²SCAN-D4": 72.3, "range": "33.0 kJ/mol, 38% of their mean size", "signs": "agree"}, "of_which_zero_point_kJ_mol": 2.0, "entropy_at_298_K_J_mol_K": -167.7, "parting": ["Mo–C 2.20 Å, order 0.70; summed over that group's 5 donor atoms, 2.73", "H–I 2.36 Å, order 0.36"], "forming": ["Mo–I 4.16 Å, order 0.06", "H–C 1.36 Å, order 0.43"], "other_bonds_between_the_two": ["Mo–H 1.99 Å, order 0.26"], "charge_on_the_first_reactants_atoms_e": 0.48, "structure_Å": "Mo 0.00 0.00 0.00; C -2.17 0.45 -0.60; H -2.86 0.86 0.13; C -1.35 1.14 -1.56; H -1.30 2.22 -1.69; C -0.61 0.19 -2.27; H 0.15 0.39 -3.02; C -0.94 -1.10 -1.75; H -0.47 -2.04 -2.04; C -1.93 -0.94 -0.75; H -2.38 -1.71 -0.11; C 1.18 0.36 1.94; H 1.69 -0.46 2.45; C 1.77 1.25 1.04; H 2.80 1.21 0.70; C 0.76 2.09 0.51; H 0.91 2.87 -0.24; C -0.46 1.79 1.19; H -1.40 2.33 1.11; C -0.24 0.68 2.12; H -0.78 0.54 3.06; Cl 0.43 -2.24 0.76; Cl 2.03 -0.46 -1.25; I -3.19 -0.81 2.54; H -1.05 -0.32 1.66"}, {"saddle_between": "an intermediate that of the reacting bonds has only the old Mo–C and the new H–C and the products' complex, by descents on the potential, whose saddle is like this one", "imaginary_mode_cm-1": "37i", "enthalpy_over_the_free_reactants_at_298_K_kJ_mol": {"ωB97M-V": 138.1, "PW6B95-D3(BJ)": 119.5, "PBE0-D3(BJ)": 107.2, "r²SCAN-D4": 90.5, "range": "47.6 kJ/mol, 42% of their mean size", "signs": "agree"}, "of_which_zero_point_kJ_mol": 15.6, "entropy_at_298_K_J_mol_K": -163.5, "parting": ["Mo–C 2.20 Å, order 0.81; summed over that group's 5 donor atoms, 2.36", "H–I 2.64 Å, order 0.08"], "forming": ["Mo–I 4.17 Å, order 0.15", "H–C 1.10 Å, order 0.89"], "charge_on_the_first_reactants_atoms_e": 0.58, "structure_Å": "Mo 0.00 0.00 0.00; C -1.50 -1.33 -1.39; H -1.39 -2.41 -1.42; C -2.12 -0.60 -0.31; H -2.69 -1.05 0.50; C -1.96 0.79 -0.61; H -2.45 1.60 -0.09; C -1.50 0.95 -2.05; H -2.35 1.15 -2.73; C -0.94 -0.43 -2.27; H -0.31 -0.71 -3.12; C 1.02 1.58 1.26; H 1.62 2.32 0.72; C -0.38 1.70 1.46; H -0.95 2.58 1.16; C -0.83 0.52 2.15; H -1.85 0.31 2.46; C 0.28 -0.31 2.35; H 0.26 -1.30 2.80; C 1.42 0.32 1.76; H 2.42 -0.12 1.69; Cl 0.45 -2.33 0.39; Cl 1.86 0.07 -1.37; I -0.03 4.04 -1.03; H -0.79 1.79 -2.17"}], "lowest_complexes_found": [{"what": "the reactants' complex", "enthalpy_over_the_free_reactants_at_298_K_kJ_mol": {"ωB97M-V": -32.9, "PW6B95-D3(BJ)": -35.8, "PBE0-D3(BJ)": -40.9, "r²SCAN-D4": -37.2, "range": "8.0 kJ/mol, 22% of their mean size", "signs": "agree"}, "entropy_at_298_K_J_mol_K": -148.6, "parting": ["Mo–C 2.25 Å, order 0.53; summed over that group's 5 donor atoms, 2.57", "H–I 1.66 Å, order 0.84"], "forming": ["Mo–I 4.54 Å, order 0.02", "H–C 3.11 Å, order 0.00"], "other_bonds_between_the_two": ["Cl–H 2.06 Å, order 0.14"], "charge_on_the_first_reactants_atoms_e": 0.09}]}, {"whole_spin": "triplet", "tries": 224, "path": "The lowest found. A lower one may exist.", "stages": [{"saddle_between": "the reactants' complex and an intermediate that of the reacting bonds has only the old Mo–C and the new H–C, by descents on the potential, whose saddle is like this one", "imaginary_mode_cm-1": "1086i", "enthalpy_over_the_free_reactants_at_298_K_kJ_mol": {"ωB97M-V": 145.1, "PW6B95-D3(BJ)": 129.9, "PBE0-D3(BJ)": 102.4, "r²SCAN-D4": 82.1, "range": "63.0 kJ/mol, 55% of their mean size", "signs": "agree"}, "of_which_zero_point_kJ_mol": -5.6, "entropy_at_298_K_J_mol_K": -132.1, "parting": ["Mo–C 2.25 Å, order 0.49; summed over that group's 5 donor atoms, 1.71", "H–I 1.92 Å, order 0.57"], "forming": ["Mo–I 4.85 Å, order 0.04", "H–C 1.38 Å, order 0.41"], "charge_on_the_first_reactants_atoms_e": 0.27, "spin_on_them": 1.89, "structure_Å": "Mo 0.00 0.00 0.00; C -1.30 -0.98 -1.55; H -0.62 -1.39 -2.29; C -1.84 -1.64 -0.44; H -1.64 -2.68 -0.17; C -2.86 -0.80 0.19; H -3.86 -1.22 0.38; C -2.75 0.47 -0.48; H -3.34 1.35 -0.24; C -1.78 0.39 -1.51; H -1.54 1.17 -2.22; C -0.08 0.18 2.34; H -0.50 -0.61 2.96; C 1.28 0.33 1.96; H 2.09 -0.36 2.20; C 1.40 1.48 1.16; H 2.30 1.83 0.66; C 0.10 2.05 1.01; H -0.15 2.93 0.43; C -0.81 1.26 1.79; H -1.87 1.44 1.94; Cl 1.31 -1.93 0.00; Cl 1.24 0.81 -1.84; I -3.40 -0.64 3.41; H -2.87 -0.68 1.56"}, {"imaginary_mode_cm-1": "149i", "enthalpy_over_the_free_reactants_at_298_K_kJ_mol": {"ωB97M-V": 150.0, "PW6B95-D3(BJ)": 133.2, "PBE0-D3(BJ)": 124.9, "r²SCAN-D4": 112.3, "range": "37.7 kJ/mol, 29% of their mean size", "signs": "agree"}, "of_which_zero_point_kJ_mol": 10.5, "entropy_at_298_K_J_mol_K": -140.3, "parting": ["Mo–C 2.37 Å, order 0.42; summed over that group's 5 donor atoms, 1.39", "H–I 2.93 Å, order 0.00"], "forming": ["Mo–I 3.51 Å, order 0.43", "H–C 1.10 Å, order 0.92"], "charge_on_the_first_reactants_atoms_e": 0.34, "spin_on_them": 1.7, "structure_Å": "Mo 0.00 0.00 0.00; C -1.73 -1.70 -1.11; H -1.55 -2.78 -1.11; C -2.87 -1.04 -0.38; H -3.82 -1.31 -0.89; C -2.60 0.41 -0.66; H -3.20 1.24 -0.26; C -1.69 0.53 -1.67; H -1.43 1.45 -2.20; C -1.11 -0.79 -1.94; H -0.36 -1.00 -2.71; C 0.79 -0.04 2.21; H 1.35 -0.91 2.54; C 1.32 1.09 1.50; H 2.35 1.23 1.20; C 0.23 1.94 1.19; H 0.30 2.87 0.62; C -0.95 1.36 1.72; H -1.95 1.79 1.67; C -0.61 0.15 2.36; H -1.28 -0.55 2.85; Cl 1.74 -1.46 -0.39; Cl 1.09 1.36 -1.64; I -0.77 -3.04 1.58; H -2.97 -1.34 0.67"}]}], "rates": {"whole_spin": "triplet", "°C": [100, 200, 300, 400], "log10_rate_constant_cm3_per_molecule_and_s": {"ωB97M-V": [-34.8, -30.3, -27.3, -25.2], "PW6B95-D3(BJ)": [-32.5, -28.4, -25.8, -23.9], "PBE0-D3(BJ)": [-31.3, -27.5, -25.0, -23.2], "r²SCAN-D4": [-29.5, -26.1, -23.8, -22.2], "range": [5.3, 4.2, 3.5, 3.0]}, "ωB97M-V_log10_chance_per_collision": [-25.2, -20.7, -17.8, -15.7], "ωB97M-V_limited_at_300_°C_by": "a saddle"}, "doubts": ["Some of these results are doubtful; see the notes after them."], "notes_on_the_results": {"doubts": ["The rate is the triplet path's, which the reactants in their lowest spins can reach only by a change of spin. That crossing wasn't calculated, and can make it far slower."]}, "run_times": ["search over shapes, conformers and spins, with the learned potential OrbMol-v2, 4 runs (2 to 23 atoms): 7 to 329 s each on 4 vCPUs (AMD EPYC, Intel Xeon).", "ωB97X-D3(BJ) relaxations and vibrations, and single points in four functionals, in PySCF (23 atoms): 3,498 s on 16 vCPUs (Intel Xeon).", "ωB97X-D3(BJ) relaxations and vibrations, and single points in four functionals, in PySCF, 2 runs (2 to 11 atoms): 11 to 154 s each on 4 vCPUs (AMD EPYC).", "ωB97X-D3(BJ) relaxations and vibrations, and single points in four functionals, in PySCF (14 atoms): 6,761 s on 8 vCPUs (AMD EPYC).", "search for a reaction's path, with the learned potential OrbMol-v2, 4 runs (25 atoms): 1,061 to 2,899 s each on 16 vCPUs (AMD EPYC).", "ωB97X-D3(BJ) saddle search and vibrations, and single points in four functionals, in PySCF, 5 runs (25 atoms): 3,787 to 8,319 s each on 16 vCPUs (AMD EPYC, Intel Xeon).", "ωB97X-D3(BJ) relaxation of a complex, its vibrations, and single points in four functionals, in PySCF, 3 runs (25 atoms): 3,553 to 8,397 s each on 16 vCPUs (AMD EPYC, Intel Xeon)."]}